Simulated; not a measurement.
{"formula": "La3(SeO3)4F", "space_group": "P6_3mc", "property": "infrared spectrum", "method": {"name": "r²SCAN, from the harmonic vibrations at Γ and the Born charges", "program": "dft", "known_error": "In our tests of r²SCAN on 200 measured infrared and Raman lines of 41 crystals, half of the frequencies were within 1.6% and nine in ten within 7%, soft ones worst, but no intensity was compared with a measurement."}, "notes": ["By symmetry, the optical modes are 20E2, seen in Raman spectra alone; 12A1 + 19E1, seen in both Raman and infrared spectra; and 7A2 + 13B1 + 7B2, seen in neither.", "Only a few kinds of bond are examined in naming a mode's motion, so it may also stretch others.", "The lines are at their harmonic, transverse frequencies, and a negative one is imaginary. Stability away from Γ wasn't calculated. Intensities are areas, averaged over directions and for a mole of the formula as it's written. A relative one has the largest as 100, and is null where symmetry forbids the line. Brackets give the direction of the field that is absorbed. Only the main shares of the kinetic energy are given.", "The remaining notes are on the crystal's structure and ground state.", "The gap in r²SCAN is typically 20 to 30% too narrow, by our tests."], "caution": "Some of these results are doubtful; see the notes after them.", "structure": {"cell": {"a": 10.752, "c": 7.313}, "sites": [["La", "6c", 0.4638, 0.5362, 0], ["Se", "2b", "1/3", "2/3", 0.4265], ["Se", "6c", 0.1567, 0.8433, 0.7675], ["O", "6c", 0.1818, 0.8182, 0.9912], ["O", "6c", 0.4157, 0.5843, 0.3222], ["O", "12d", 0.0841, 0.414, 0.6974], ["F", "2b", "1/3", "2/3", 0.9572]], "relaxed_in": "r²SCAN", "starting_structure": "a guess, made by putting other elements into another crystal's structure, and relaxing or resizing it with learned potentials"}, "values": {"infrared_active_lines": 31, "strongest_line_cm-1": 674, "its_intensity_km_per_mol": 3264, "total_intensity_km_per_mol": 11569, "highest_polar_longitudinal_frequency_cm-1": 862, "lines": [{"frequency_cm-1": -14, "symmetry": "B2", "relative_intensity": null, "raman_active": false, "kinetic_energy": "La 39%, Se 37%, O 24%"}, {"frequency_cm-1": 47, "symmetry": "E2", "relative_intensity": null, "raman_active": true, "kinetic_energy": "Se 45%, La 35%, O 20%", "motion": "shifts SeO₃ groups"}, {"frequency_cm-1": 63, "symmetry": "A2", "relative_intensity": null, "raman_active": false, "kinetic_energy": "O 100%", "motion": "turns SeO₃ groups"}, {"frequency_cm-1": 74, "symmetry": "E2", "relative_intensity": null, "raman_active": true, "kinetic_energy": "O 42%, La 31%, Se 27%"}, {"frequency_cm-1": 76, "symmetry": "E1 (⊥ c)", "relative_intensity": 0, "raman_active": true, "kinetic_energy": "Se 45%, O 29%, La 25%", "motion": "shifts SeO₃ groups"}, {"frequency_cm-1": 87, "symmetry": "E2", "relative_intensity": null, "raman_active": true, "kinetic_energy": "La 51%, Se 26%, O 21%"}, {"frequency_cm-1": 94, "symmetry": "B1", "relative_intensity": null, "raman_active": false, "kinetic_energy": "Se 71%, O 28%", "motion": "shifts SeO₃ groups"}, {"frequency_cm-1": 95, "symmetry": "E1 (⊥ c)", "relative_intensity": 0, "raman_active": true, "kinetic_energy": "Se 60%, O 31%", "motion": "shifts SeO₃ groups"}, {"frequency_cm-1": 100, "symmetry": "A2", "relative_intensity": null, "raman_active": false, "kinetic_energy": "La 95%"}, {"frequency_cm-1": 104, "symmetry": "B2", "relative_intensity": null, "raman_active": false, "kinetic_energy": "O 85%", "motion": "turns SeO₃ groups"}, {"frequency_cm-1": 105, "symmetry": "E2", "relative_intensity": null, "raman_active": true, "kinetic_energy": "La 69%, Se 16%"}, {"frequency_cm-1": 116, "symmetry": "A1 (∥ c)", "relative_intensity": 2, "raman_active": true, "kinetic_energy": "Se 53%, La 22%, O 18%", "motion": "shifts SeO₃ groups"}, {"frequency_cm-1": 119, "symmetry": "B1", "relative_intensity": null, "raman_active": false, "kinetic_energy": "Se 45%, La 24%, O 20%", "motion": "shifts SeO₃ groups"}, {"frequency_cm-1": 120, "symmetry": "E2", "relative_intensity": null, "raman_active": true, "kinetic_energy": "La 36%, Se 33%, O 30%"}, {"frequency_cm-1": 124, "symmetry": "E1 (⊥ c)", "relative_intensity": 0, "raman_active": true, "kinetic_energy": "La 47%, Se 37%, O 15%"}, {"frequency_cm-1": 131, "symmetry": "E1 (⊥ c)", "relative_intensity": 1, "raman_active": true, "kinetic_energy": "O 66%, La 21%", "motion": "turns SeO₃ groups"}, {"frequency_cm-1": 133, "symmetry": "A2", "relative_intensity": null, "raman_active": false, "kinetic_energy": "Se 67%, O 30%", "motion": "shifts SeO₃ groups"}, {"frequency_cm-1": 140, "symmetry": "E2", "relative_intensity": null, "raman_active": true, "kinetic_energy": "Se 45%, O 44%"}, {"frequency_cm-1": 141, "symmetry": "A1 (∥ c)", "relative_intensity": 0, "raman_active": true, "kinetic_energy": "La 41%, F 23%, Se 22%"}, {"frequency_cm-1": 146, "symmetry": "B2", "relative_intensity": null, "raman_active": false, "kinetic_energy": "O 88%", "motion": "turns SeO₃ groups"}, {"frequency_cm-1": 147, "symmetry": "A2", "relative_intensity": null, "raman_active": false, "kinetic_energy": "O 97%", "motion": "turns SeO₃ groups"}, {"frequency_cm-1": 150, "symmetry": "B1", "relative_intensity": null, "raman_active": false, "kinetic_energy": "F 48%, Se 27%, O 18%"}, {"frequency_cm-1": 151, "symmetry": "E2", "relative_intensity": null, "raman_active": true, "kinetic_energy": "La 44%, Se 32%, O 23%"}, {"frequency_cm-1": 152, "symmetry": "E1 (⊥ c)", "relative_intensity": 8, "raman_active": true, "kinetic_energy": "O 37%, Se 35%, La 25%"}, {"frequency_cm-1": 153, "symmetry": "A1 (∥ c)", "relative_intensity": 0, "raman_active": true, "kinetic_energy": "Se 58%, O 25%", "motion": "shifts SeO₃ groups"}, {"frequency_cm-1": 165, "symmetry": "A1 (∥ c)", "relative_intensity": 7, "raman_active": true, "kinetic_energy": "Se 44%, La 33%, O 20%", "motion": "shifts SeO₃ groups"}, {"frequency_cm-1": 166, "symmetry": "B1", "relative_intensity": null, "raman_active": false, "kinetic_energy": "Se 52%, F 21%", "motion": "shifts SeO₃ groups"}, {"frequency_cm-1": 166, "symmetry": "B2", "relative_intensity": null, "raman_active": false, "kinetic_energy": "La 36%, O 35%, Se 28%", "motion": "stretches La–O"}, {"frequency_cm-1": 171, "symmetry": "E1 (⊥ c)", "relative_intensity": 3, "raman_active": true, "kinetic_energy": "O 75%", "motion": "turns SeO₃ groups"}, {"frequency_cm-1": 180, "symmetry": "E2", "relative_intensity": null, "raman_active": true, "kinetic_energy": "O 61%, Se 36%", "motion": "shifts SeO₃ groups"}, {"frequency_cm-1": 183, "symmetry": "E1 (⊥ c)", "relative_intensity": 26, "raman_active": true, "kinetic_energy": "O 63%, La 30%", "motion": "stretches La–O"}, {"frequency_cm-1": 183, "symmetry": "A1 (∥ c)", "relative_intensity": 4, "raman_active": true, "kinetic_energy": "F 52%, La 40%"}, {"frequency_cm-1": 194, "symmetry": "B1", "relative_intensity": null, "raman_active": false, "kinetic_energy": "La 72%"}, {"frequency_cm-1": 196, "symmetry": "E1 (⊥ c)", "relative_intensity": 8, "raman_active": true, "kinetic_energy": "La 42%, O 35%, Se 23%", "motion": "stretches La–O"}, {"frequency_cm-1": 197, "symmetry": "E2", "relative_intensity": null, "raman_active": true, "kinetic_energy": "O 82%", "motion": "turns SeO₃ groups"}, {"frequency_cm-1": 199, "symmetry": "A2", "relative_intensity": null, "raman_active": false, "kinetic_energy": "O 97%", "motion": "turns SeO₃ groups"}, {"frequency_cm-1": 206, "symmetry": "A1 (∥ c)", "relative_intensity": 10, "raman_active": true, "kinetic_energy": "O 85%", "motion": "turns SeO₃ groups"}, {"frequency_cm-1": 207, "symmetry": "B1", "relative_intensity": null, "raman_active": false, "kinetic_energy": "La 76%"}, {"frequency_cm-1": 219, "symmetry": "E1 (⊥ c)", "relative_intensity": 0, "raman_active": true, "kinetic_energy": "O 52%, La 36%"}, {"frequency_cm-1": 220, "symmetry": "B1", "relative_intensity": null, "raman_active": false, "kinetic_energy": "O 93%", "motion": "turns SeO₃ groups"}, {"frequency_cm-1": 224, "symmetry": "B2", "relative_intensity": null, "raman_active": false, "kinetic_energy": "O 99%", "motion": "turns SeO₃ groups"}, {"frequency_cm-1": 231, "symmetry": "E2", "relative_intensity": null, "raman_active": true, "kinetic_energy": "O 82%", "motion": "turns SeO₃ groups"}, {"frequency_cm-1": 238, "symmetry": "E2", "relative_intensity": null, "raman_active": true, "kinetic_energy": "O 89%", "motion": "turns SeO₃ groups"}, {"frequency_cm-1": 250, "symmetry": "E1 (⊥ c)", "relative_intensity": 5, "raman_active": true, "kinetic_energy": "O 85%", "motion": "turns SeO₃ groups"}, {"frequency_cm-1": 309, "symmetry": "E1 (⊥ c)", "relative_intensity": 7, "raman_active": true, "kinetic_energy": "F 74%, O 18%", "motion": "stretches La–F"}, {"frequency_cm-1": 313, "symmetry": "E2", "relative_intensity": null, "raman_active": true, "kinetic_energy": "F 79%", "motion": "stretches La–F"}, {"frequency_cm-1": 335, "symmetry": "E2", "relative_intensity": null, "raman_active": true, "kinetic_energy": "O 87%", "motion": "bends SeO₃ groups"}, {"frequency_cm-1": 345, "symmetry": "E1 (⊥ c)", "relative_intensity": 0, "raman_active": true, "kinetic_energy": "O 86%", "motion": "bends SeO₃ groups"}, {"frequency_cm-1": 346, "symmetry": "A1 (∥ c)", "relative_intensity": 9, "raman_active": true, "kinetic_energy": "O 88%", "motion": "bends SeO₃ groups"}, {"frequency_cm-1": 361, "symmetry": "E1 (⊥ c)", "relative_intensity": 1, "raman_active": true, "kinetic_energy": "O 84%", "motion": "bends SeO₃ groups"}, {"frequency_cm-1": 362, "symmetry": "E2", "relative_intensity": null, "raman_active": true, "kinetic_energy": "O 89%", "motion": "bends SeO₃ groups"}, {"frequency_cm-1": 363, "symmetry": "B1", "relative_intensity": null, "raman_active": false, "kinetic_energy": "O 85%", "motion": "bends SeO₃ groups"}, {"frequency_cm-1": 404, "symmetry": "B2", "relative_intensity": null, "raman_active": false, "kinetic_energy": "O 85%", "motion": "bends SeO₃ groups"}, {"frequency_cm-1": 416, "symmetry": "A2", "relative_intensity": null, "raman_active": false, "kinetic_energy": "O 89%", "motion": "bends SeO₃ groups"}, {"frequency_cm-1": 424, "symmetry": "E2", "relative_intensity": null, "raman_active": true, "kinetic_energy": "O 90%", "motion": "bends SeO₃ groups"}, {"frequency_cm-1": 427, "symmetry": "E1 (⊥ c)", "relative_intensity": 24, "raman_active": true, "kinetic_energy": "O 83%, Se 17%", "motion": "bends SeO₃ groups"}, {"frequency_cm-1": 442, "symmetry": "E2", "relative_intensity": null, "raman_active": true, "kinetic_energy": "O 75%, Se 21%", "motion": "bends SeO₃ groups"}, {"frequency_cm-1": 455, "symmetry": "A1 (∥ c)", "relative_intensity": 14, "raman_active": true, "kinetic_energy": "O 81%, Se 18%", "motion": "bends SeO₃ groups"}, {"frequency_cm-1": 455, "symmetry": "B1", "relative_intensity": null, "raman_active": false, "kinetic_energy": "O 76%, Se 22%", "motion": "bends SeO₃ groups"}, {"frequency_cm-1": 460, "symmetry": "A1 (∥ c)", "relative_intensity": 5, "raman_active": true, "kinetic_energy": "O 81%, Se 19%", "motion": "bends SeO₃ groups"}, {"frequency_cm-1": 467, "symmetry": "E1 (⊥ c)", "relative_intensity": 0, "raman_active": true, "kinetic_energy": "O 81%", "motion": "bends SeO₃ groups"}, {"frequency_cm-1": 481, "symmetry": "B1", "relative_intensity": null, "raman_active": false, "kinetic_energy": "O 84%", "motion": "bends SeO₃ groups"}, {"frequency_cm-1": 674, "symmetry": "E1 (⊥ c)", "relative_intensity": 100, "raman_active": true, "kinetic_energy": "O 81%, Se 19%", "motion": "stretches Se–O antisymmetrically"}, {"frequency_cm-1": 677, "symmetry": "E2", "relative_intensity": null, "raman_active": true, "kinetic_energy": "O 82%, Se 18%", "motion": "stretches Se–O antisymmetrically"}, {"frequency_cm-1": 710, "symmetry": "A2", "relative_intensity": null, "raman_active": false, "kinetic_energy": "O 82%, Se 18%", "motion": "stretches Se–O antisymmetrically"}, {"frequency_cm-1": 713, "symmetry": "B2", "relative_intensity": null, "raman_active": false, "kinetic_energy": "O 82%, Se 18%", "motion": "stretches Se–O antisymmetrically"}, {"frequency_cm-1": 714, "symmetry": "E1 (⊥ c)", "relative_intensity": 29, "raman_active": true, "kinetic_energy": "O 82%, Se 18%", "motion": "stretches Se–O antisymmetrically"}, {"frequency_cm-1": 726, "symmetry": "A1 (∥ c)", "relative_intensity": 38, "raman_active": true, "kinetic_energy": "O 83%, Se 17%", "motion": "stretches Se–O antisymmetrically"}, {"frequency_cm-1": 729, "symmetry": "E2", "relative_intensity": null, "raman_active": true, "kinetic_energy": "O 82%, Se 18%", "motion": "stretches Se–O antisymmetrically"}, {"frequency_cm-1": 757, "symmetry": "B1", "relative_intensity": null, "raman_active": false, "kinetic_energy": "O 83%, Se 17%", "motion": "stretches Se–O antisymmetrically"}, {"frequency_cm-1": 758, "symmetry": "E1 (⊥ c)", "relative_intensity": 38, "raman_active": true, "kinetic_energy": "O 84%, Se 15%", "motion": "stretches Se–O antisymmetrically"}, {"frequency_cm-1": 807, "symmetry": "E2", "relative_intensity": null, "raman_active": true, "kinetic_energy": "O 85%", "motion": "stretches Se–O"}, {"frequency_cm-1": 809, "symmetry": "A1 (∥ c)", "relative_intensity": 5, "raman_active": true, "kinetic_energy": "O 90%", "motion": "stretches Se–O symmetrically"}, {"frequency_cm-1": 810, "symmetry": "B1", "relative_intensity": null, "raman_active": false, "kinetic_energy": "O 90%", "motion": "stretches Se–O symmetrically"}, {"frequency_cm-1": 836, "symmetry": "E1 (⊥ c)", "relative_intensity": 5, "raman_active": true, "kinetic_energy": "O 90%", "motion": "stretches Se–O symmetrically"}, {"frequency_cm-1": 841, "symmetry": "E2", "relative_intensity": null, "raman_active": true, "kinetic_energy": "O 88%", "motion": "stretches Se–O"}, {"frequency_cm-1": 843, "symmetry": "B1", "relative_intensity": null, "raman_active": false, "kinetic_energy": "O 91%", "motion": "stretches Se–O symmetrically"}, {"frequency_cm-1": 857, "symmetry": "A1 (∥ c)", "relative_intensity": 3, "raman_active": true, "kinetic_energy": "O 90%", "motion": "stretches Se–O symmetrically"}]}, "ground_state": {"method": "r²SCAN", "program": "dft", "energy_above_hull_meV_per_atom": 0, "magnetic_order": "none"}, "notes_on_the_results": {"notes": ["The Born charges, as means over directions and each element's atoms, are 4.16 for La, 2.49 for Se, −1.76 for O and −1.36 for F. A line's dipole needn't follow from the mean Born charges, since their principal values run from 3.45 to 5.09 for La, from 1.33 to 3.45 for Se, from −3.41 to −0.74 for O and from −1.69 to −0.71 for F.", "The lowest vibration at Γ, at 14i cm⁻¹, is too near zero to tell whether the crystal would distort."]}, "run_times": {"this_property": ["r²SCAN DFPT Γ-point phonons, permittivity and Born charges with their ground state (40 atoms, 36 k-points, further k-points of its own for the field's response): 2.9 min on 16 vCPUs (AMD EPYC)."]}}